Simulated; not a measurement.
{"formula": "RbV2SbO8", "space_group": "C2/m", "property": "band gap", "method": {"name": "HSE06, without phonons or spin–orbit coupling, but for the values that name the coupling", "program": "dft"}, "notes": ["HSE06's band edges were sought on its k-mesh, at points where the ground state's bands lie at or near their edges, and where its own levels pointed to a narrower gap. So a place that symmetry doesn't fix is usually taken from those bands, and is only rough.", "The change that spin–orbit coupling makes to the gap is from HSE06 made self-consistent with it.", "Coordinates of k are in the reciprocal axes of the conventional cell."], "structure": {"cell": {"a": 8.816, "b": 5.634, "c": 8.119, "beta": 94.5}, "sites": [["Rb", "2a", 0, 0, 0], ["V", "4i", 0.3728, 0, 0.6957], ["Sb", "2c", 0, 0, 0.5], ["O", "4i", 0.2224, 0, 0.5472], ["O", "4i", 0.3189, 0, 0.8805], ["O", "8j", 0.0177, 0.242, 0.3275]], "relaxed_in": "r²SCAN", "starting_structure": "a guess, made by putting other elements into another crystal's structure, and relaxing or resizing it with learned potentials"}, "values": {"band_gap_eV": 4.36, "gap_type": "indirect", "valence_top_at": "zone-boundary point k = (0, 0, 0.5)", "conduction_bottom_at": "near k = (0, 0.57, 0)", "least_direct_gap_eV": 4.65, "least_direct_gap_at": "near k = (0, 0.68, 0)", "band_gap_with_spin_orbit_eV": 4.37, "least_direct_gap_with_spin_orbit_eV": 4.65}, "ground_state": {"method": "r²SCAN", "program": "dft", "energy_above_hull_meV_per_atom": 0, "band_gap_eV": 3.19, "band_gap_with_spin_orbit_eV": 3.19, "magnetic_order": "none"}, "notes_on_the_results": {"on_the_method": {"known_error": "In our tests on 35 oxides of early transition metals to which it gave over 4 eV, HSE06's gap was always wider than the measured one, mostly an edge of absorption, by 1.0 eV on average."}}, "run_times": {"this_property": ["HSE06 single point with band energies, 2 runs (12 atoms): 7 s (30 k-points, bands at 7 k-points) and 14 s (18 k-points, bands at 2 k-points) on 16 vCPUs.", "HSE06+SOC single point with band energies (12 atoms, 18 k-points, bands at 2 k-points): 2.7 min on 16 vCPUs (Intel Xeon).", "Together these used 48 vCPU-minutes."]}}